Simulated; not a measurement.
{"material": "I4₁/amd LuVO₄(100) on P-3m1 HfS₂(0001)", "family": "junctions of semiconductors and insulators", "design": {"substrate": "HfS2", "film": "LuVO4", "fit": 1}, "method": "One abrupt interface between two stoichiometric slabs in vacuum, at 0 K, with the film strained to the substrate. Each crystal was relaxed beforehand in r²SCAN+rVV10 in VASP. The learned potential PET-MAD ranked its faces and endings, and with D3 chose the arrangement, and but for a ferromagnet set the film's thinning and inner displacements and each slab's far face, which DFT holds as they are. r²SCAN+rVV10 in our DFT code (PAW, 480 eV, dipole correction) relaxed up to 6 Å on each side of the interface, and the same atoms of each slab alone, for up to three pairs of endings. The values are those of the pair with the highest work of separation less what its two cuts cost in the potential. Band edges are those of the unstrained bulk crystals in HSE06, plus any spin–orbit shift from r²SCAN in VASP, lined up by the atoms' potentials in each slab's middle, and followed to the interface along any field there.", "check_against_measurements": {"summary": "The valence offsets were compared with published measurements on 103 pairs, whatever face was measured, and the conduction offsets on 40, many of them derived from measured gaps. They were 0.91 and 0.93 eV off (root mean square). Half of the valence offsets were within 0.38 eV, but 19 missed by over 1 eV, and the worst by 3.9 eV. Sorted afterwards, those with a face that is said to be made neutral by a partly filled plane, or with a warning of a field, did no better than predicting no change, and those with a gap of over 6 eV were about 1.2 eV off. The work and the dipole are unchecked. About a fifth of the library was added after this comparison: most of its magnets, ordered alloys and semimetals, every crystal of over 24 atoms, and those with Pr, Nd or a noble gas.", "properties": {"valence offset": {"bar": "missed, with a mean error in a change of 0.92 eV, against a bar of 0.35 and 1.76 for predicting no change", "least_change_taken_as_resolved": "0.95 eV"}, "conduction offset": {"bar": "missed, with a mean error in a change of 0.70 eV, against a bar of 0.35 and 1.42 for predicting no change", "least_change_taken_as_resolved": "0.95 eV"}}}, "known_limit": "Where our DFT code holds a lanthanide's 4f shell in the core, it uses pslibrary's PAW files with an added f projector. That projector was set by agreement with VASP, so a repeat in VASP isn't wholly independent.", "warnings": ["The 4f electrons of Lu are held in the core, as for a trivalent atom.", "Nothing tests whether the two crystals would react, or whether this interface could be grown. Other faces, endings or oxygen contents can give very different values."], "substrate": {"formula": "HfS2", "space_group": "P-3m1", "lattice_lengths_A": [3.63, 3.63, 5.885], "face": "(0001)", "cells_in_the_ending": 1, "outer_planes_before_relaxing": "S, Hf at 1.4 Å, S at 2.9 Å", "hse06_gap_eV": 1.85, "spin_orbit_coupling_included": true, "bare_ionisation_energy_eV": 6.81, "bare_electron_affinity_eV": 4.96}, "film": {"formula": "LuVO4", "space_group": "I4_1/amd", "lattice_lengths_A": [6.945, 6.945, 6.195], "face": "(100)", "cells_in_the_ending": 1, "outer_planes_before_relaxing": "O₂, Lu₂V₂O₄ at 1.3 Å, O₂ at 2.6 Å", "hse06_gap_eV": 4.42, "spin_orbit_coupling_included": true, "bare_ionisation_energy_eV": 8.65, "bare_electron_affinity_eV": 4.23}, "fit": "1 cell of LuVO₄(100) on 4 of HfS₂(0001), with [001] along [1-100], in 45.6 Å² and 120 atoms; the film is strained by +4.5% and +1.5% in the plane and −1.2% along its normal", "values": {"valence_offset_eV": -1.51, "conduction_offset_eV": 1.06, "work_of_separation_J_per_m2": 0.34, "shortest_distance_across_A": 2.92, "interface_dipole_eV": 0.33, "alignment": "straddling (type I), with the lower conduction edge in HfS₂ and the higher valence edge in HfS₂"}, "standard_errors": {}, "definitions": {"valence_offset_eV": "The film's valence edge less the substrate's.", "conduction_offset_eV": "The film's conduction edge less the substrate's.", "work_of_separation_J_per_m2": "The energy to part the interface into two relaxed slabs, with the film still strained.", "shortest_distance_across_A": "The shortest distance between an atom of the substrate and one of the film.", "interface_dipole_eV": "How far joining raises the film's levels against the substrate's, from where a common vacuum level puts them."}, "search": ["the learned potential PET-MAD, with D3's dispersion, relaxed 32 placings, and has a work of separation of 0.37 J/m² for this one", "HfS₂ ends, before relaxing and in one cell of its face, in S, Hf at 1.4 Å, S at 2.9 Å", "LuVO₄ ends, before relaxing and in one cell of its face, in O₂, Lu₂V₂O₄ at 1.3 Å, O₂ at 2.6 Å"], "other_endings": [], "bonding": "shortest distance across 2.92 Å (O–S, the film's atom first); contacts within 1.17 times their covalent radii and 0.7 Å of both atoms' shortest: none", "structure": {"cell_A": [[0.0, 6.287, 0.0], [-7.26, 0.0, 0.0], [0.0, 0.0, 56.0]], "symbols": "S Hf S S Hf S S Hf S S Hf S S Hf S S Hf S S Hf S S Hf S S Hf S S Hf S S Hf S S Hf S S Hf S S Hf S S Hf S S Hf S O O Lu Lu V V O O O O O O O O Lu Lu V V O O O O O O O O Lu Lu V V O O O O O O O O Lu Lu V V O O O O O O O O Lu Lu V V O O O O O O O O Lu Lu V V O O O O O O", "substrate_atoms": 48, "positions_from_the_learned_potential_A": [[-1.82, 1.04, 6.82], [-3.64, 6.27, 8.25], [-3.63, 2.09, 9.69], [-1.81, 1.05, 12.7], [-3.63, 6.29, 14.13], [-3.63, 2.1, 15.57], [-1.81, 1.05, 18.58], [-3.63, 6.29, 20.02], [-3.63, 2.1, 21.45], [-1.79, 1.09, 24.46], [-3.61, 6.28, 25.86], [-3.61, 2.08, 27.39], [-3.63, 4.18, 6.82], [-5.45, 3.13, 8.25], [-5.45, 5.23, 9.69], [-3.63, 4.19, 12.7], [-5.44, 3.14, 14.13], [-5.44, 5.24, 15.57], [-3.63, 4.19, 18.58], [-5.44, 3.14, 20.02], [-5.44, 5.24, 21.45], [-3.61, 4.16, 24.48], [-5.42, 3.16, 25.93], [-5.43, 5.27, 27.28], [-5.45, 1.04, 6.82], [-0.01, 6.27, 8.25], [-0.0, 2.09, 9.69], [-5.44, 1.05, 12.7], [0.0, 0.0, 14.13], [-7.26, 2.1, 15.57], [-5.44, 1.05, 18.58], [0.0, 0.0, 20.02], [-7.26, 2.1, 21.45], [-5.42, 1.09, 24.46], [-7.24, 6.28, 25.85], [-7.24, 2.08, 27.39], [-0.0, 4.18, 6.82], [-1.82, 3.13, 8.25], [-1.82, 5.23, 9.69], [-0.0, 4.19, 12.7], [-1.81, 3.14, 14.13], [-1.81, 5.24, 15.57], [-0.0, 4.19, 18.58], [-1.81, 3.14, 20.02], [-1.81, 5.24, 21.45], [-7.24, 4.16, 24.47], [-1.79, 3.16, 25.94], [-1.79, 5.27, 27.28], [-3.6, 1.35, 49.18], [-7.23, 2.12, 49.18], [-7.23, 4.02, 47.87], [-3.6, 5.74, 47.88], [-3.6, 2.54, 48.02], [-7.22, 0.93, 48.02], [-4.92, 3.66, 48.06], [-5.9, 6.1, 48.06], [-2.27, 3.67, 48.06], [-1.29, 6.1, 48.06], [-7.22, 2.04, 46.65], [-3.6, 1.44, 46.65], [-7.23, 4.55, 45.77], [-3.59, 5.22, 45.77], [-3.59, 0.94, 44.51], [-7.22, 2.54, 44.51], [-7.23, 5.7, 44.48], [-3.58, 4.07, 44.48], [-1.3, 0.48, 44.5], [-2.26, 2.99, 44.5], [-5.89, 0.46, 44.49], [-4.93, 3.02, 44.49], [-3.54, 5.19, 43.18], [-0.01, 4.58, 43.18], [-3.65, 1.44, 42.36], [-7.16, 2.04, 42.36], [-7.23, 4.06, 41.05], [-3.59, 5.7, 41.06], [-3.58, 2.56, 41.05], [-7.24, 0.92, 41.05], [-4.9, 3.62, 41.05], [-5.92, 6.15, 41.05], [-2.23, 3.63, 41.06], [-1.33, 6.15, 41.06], [-7.17, 2.05, 39.75], [-3.64, 1.44, 39.75], [-0.02, 4.58, 38.93], [-3.53, 5.19, 38.93], [-3.6, 0.92, 37.62], [-7.22, 2.56, 37.62], [-7.21, 5.7, 37.62], [-3.61, 4.07, 37.62], [-1.27, 0.48, 37.62], [-2.29, 3.01, 37.62], [-5.86, 0.48, 37.63], [-4.96, 3.0, 37.63], [-3.54, 5.19, 36.32], [-0.01, 4.58, 36.32], [-3.65, 1.44, 35.5], [-7.16, 2.04, 35.5], [-7.23, 4.07, 34.17], [-3.6, 5.69, 34.18], [-3.61, 2.56, 34.19], [-7.21, 0.93, 34.19], [-4.93, 3.63, 34.18], [-5.89, 6.14, 34.18], [-2.26, 3.61, 34.2], [-1.3, 6.17, 34.2], [-7.22, 2.06, 32.89], [-3.6, 1.42, 32.9], [-7.24, 4.58, 32.05], [-3.59, 5.19, 32.05], [-3.6, 0.89, 30.78], [-7.23, 2.58, 30.76], [-7.23, 5.69, 30.69], [-3.6, 4.07, 30.71], [-1.3, 0.51, 30.63], [-2.27, 2.96, 30.65], [-5.9, 0.51, 30.63], [-4.93, 2.97, 30.66], [-3.6, 5.26, 29.54], [-7.23, 4.5, 29.53]], "relaxed_positions_A": [[-1.82, 1.04, 6.82], [-3.64, 6.27, 8.25], [-3.63, 2.09, 9.69], [-1.81, 1.05, 12.7], [-3.63, 6.29, 14.13], [-3.63, 2.1, 15.57], [-1.81, 1.05, 18.58], [-3.63, 6.29, 20.02], [-3.63, 2.1, 21.45], [-1.79, 1.06, 24.45], [-3.61, 6.26, 25.86], [-3.61, 2.06, 27.38], [-3.63, 4.18, 6.82], [-5.45, 3.13, 8.25], [-5.45, 5.23, 9.69], [-3.63, 4.19, 12.7], [-5.44, 3.14, 14.13], [-5.44, 5.24, 15.57], [-3.63, 4.19, 18.58], [-5.44, 3.14, 20.02], [-5.44, 5.24, 21.45], [-3.61, 4.15, 24.47], [-5.43, 3.14, 25.92], [-5.43, 5.24, 27.28], [-5.45, 1.04, 6.82], [-0.01, 6.27, 8.25], [-0.0, 2.09, 9.69], [-5.44, 1.05, 12.7], [0.0, 0.0, 14.13], [-7.26, 2.1, 15.57], [-5.44, 1.05, 18.58], [0.0, 0.0, 20.02], [-7.26, 2.1, 21.45], [-5.42, 1.06, 24.45], [-7.24, 6.26, 25.85], [-7.24, 2.06, 27.38], [-0.0, 4.18, 6.82], [-1.82, 3.13, 8.25], [-1.82, 5.23, 9.69], [0.0, 4.19, 12.7], [-1.81, 3.14, 14.13], [-1.81, 5.24, 15.57], [0.0, 4.19, 18.58], [-1.81, 3.14, 20.02], [-1.81, 5.24, 21.45], [-7.24, 4.14, 24.46], [-1.79, 3.14, 25.92], [-1.79, 5.24, 27.28], [-3.6, 1.36, 49.16], [-7.23, 2.13, 49.16], [-7.23, 4.02, 47.85], [-3.6, 5.75, 47.86], [-3.6, 2.55, 48.0], [-7.23, 0.94, 48.0], [-4.92, 3.67, 48.04], [-5.91, 6.1, 48.04], [-2.28, 3.67, 48.04], [-1.3, 6.11, 48.03], [-7.22, 2.04, 46.63], [-3.6, 1.45, 46.63], [-7.24, 4.56, 45.75], [-3.59, 5.22, 45.75], [-3.6, 0.95, 44.49], [-7.23, 2.55, 44.49], [-7.24, 5.7, 44.46], [-3.59, 4.08, 44.46], [-1.3, 0.49, 44.48], [-2.27, 3.0, 44.48], [-5.9, 0.47, 44.46], [-4.94, 3.03, 44.47], [-3.55, 5.2, 43.16], [-0.02, 4.59, 43.16], [-3.66, 1.45, 42.34], [-7.17, 2.05, 42.34], [-7.23, 4.07, 41.03], [-3.6, 5.71, 41.03], [-3.58, 2.56, 41.03], [-7.25, 0.93, 41.03], [-4.9, 3.63, 41.03], [-5.93, 6.16, 41.03], [-2.23, 3.63, 41.04], [-1.34, 6.15, 41.04], [-7.18, 2.06, 39.73], [-3.65, 1.44, 39.73], [-0.03, 4.59, 38.91], [-3.54, 5.19, 38.91], [-3.6, 0.93, 37.6], [-7.23, 2.56, 37.6], [-7.21, 5.71, 37.6], [-3.62, 4.08, 37.6], [-1.27, 0.48, 37.6], [-2.3, 3.01, 37.6], [-5.86, 0.49, 37.61], [-4.97, 3.01, 37.61], [-3.55, 5.2, 36.3], [-0.02, 4.59, 36.3], [-3.66, 1.45, 35.48], [-7.17, 2.05, 35.47], [-7.22, 4.07, 34.17], [-3.6, 5.72, 34.17], [-3.61, 2.57, 34.18], [-7.22, 0.93, 34.18], [-4.93, 3.65, 34.17], [-5.9, 6.13, 34.17], [-2.26, 3.62, 34.19], [-1.31, 6.17, 34.19], [-7.23, 2.08, 32.89], [-3.6, 1.42, 32.89], [-7.24, 4.59, 32.06], [-3.59, 5.2, 32.07], [-3.6, 0.89, 30.81], [-7.23, 2.61, 30.79], [-7.23, 5.7, 30.72], [-3.6, 4.09, 30.73], [-1.3, 0.54, 30.65], [-2.27, 2.97, 30.66], [-5.9, 0.53, 30.65], [-4.93, 2.97, 30.67], [-3.6, 5.28, 29.56], [-7.23, 4.51, 29.55]], "largest_force_eV_per_A": 0.036}, "notes_on_the_results": {"warnings": ["In the slab of LuVO₄, the elements' potentials have shifted from the bulk's by amounts that differ by 0.49 eV, and their mean places its edges."]}, "run_times": ["structure search with the learned potential PET-MAD and D3 (120 atoms): 161 s on 16 vCPUs (AMD EPYC).", "r²SCAN+rVV10 potentials and edges of a bulk crystal in our DFT code (3 atoms): 5 s on 16 vCPUs (AMD EPYC).", "HSE06 band edges of a bulk crystal in our DFT code (3 atoms): 8 s on 16 vCPUs (AMD EPYC).", "r²SCAN+rVV10 potentials and edges of a bulk crystal in our DFT code (12 atoms): 6 s on 16 vCPUs (AMD EPYC).", "HSE06 band edges of a bulk crystal in our DFT code (12 atoms): 53 s on 16 vCPUs (AMD EPYC).", "r²SCAN+rVV10 relaxation of a slab in our DFT code, 2 runs (72 to 120 atoms): 152 to 4,099 s each on 16 vCPUs (AMD EPYC, Intel Xeon).", "r²SCAN+rVV10 single point of a slab in our DFT code, 2 runs (72 to 120 atoms): 112 to 1,182 s each on 16 vCPUs (AMD EPYC).", "r²SCAN+rVV10 relaxation of a slab in our DFT code (48 atoms): 17 s on 16 vCPUs (AMD EPYC).", "r²SCAN+rVV10 single point of a slab in our DFT code (48 atoms): 15 s on 16 vCPUs (AMD EPYC)."]}